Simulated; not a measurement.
{"material": "Pmmn RuB₂(001) on Pm-3m BaZrO₃(100)", "family": "metals on semiconductors and insulators", "design": {"substrate": "BaZrO3", "film": "RuB2", "fit": 1}, "method": "One abrupt interface between two stoichiometric slabs in vacuum, at 0 K, with the film strained to the substrate. Indices are on the axes of each space group's standard setting. Each crystal was relaxed beforehand in r²SCAN+rVV10 in VASP. The learned potential PET-MAD ranked its faces and endings, and with D3 chose the arrangement, and but for magnetic metals and some other magnets set the film's thinning and inner displacements and each slab's far face, which DFT holds as they are. r²SCAN+rVV10 in our DFT code (PAW, 480 eV, dipole correction) relaxed up to 6 Å on each side of the interface, and the same atoms of each slab alone, for up to three pairs of endings. The values are those of the pair with the highest work of separation less the cost of its two cuts, which is the potential's less what the bare slabs gain in DFT. Band edges are those of the unstrained bulk crystals in HSE06, plus any spin–orbit shift from r²SCAN in VASP, lined up by the atoms' potentials in each slab's middle, and followed to the interface along any field there.", "check_against_measurements": {"summary": "The barriers were compared with published measurements on 249 pairs, whatever face was measured and with a pair's two barriers related by its measured gap, and were 0.45 eV off for electrons and 0.53 for holes (root mean square), with the largest misses on wide gaps. Their differences between two substrates under one metal beat predicting none, though for electrons only narrowly without the gaps of over 5 eV, but those between two metals on one substrate didn't: they were 0.44 eV off against 0.38, though 70% of those measured at 0.2 eV or more had the right sign. The works were compared with those of 62 pairs, mostly from liquid drops on ceramics or glass and then raised by 28% (the median by which the solid metals' calculated surface energies exceed their liquids' measured surface tensions), and were 0.76 J/m² too high on average, most of all on nitrides, SiC and diamond, and their differences were worse than predicting none (1.04 against 0.54 J/m²). The dipole is unchecked. Where two metals' barriers were calculated to differ by 0.65 eV or more, the measured difference was typically a third of that, so a ranking of metals is the calculation's, and may not hold in real contacts. The 25 electron barriers that were calculated at 0.6 eV or less, with 1.5 eV or more for holes, were 0.5 eV too low on average. About a fifth of the library was added after this comparison: most of its magnets, ordered alloys and semimetals, every crystal of over 24 atoms, and those with Pr, Nd or a noble gas. Eleven electron barriers with those metals, seven of them Cr's, were then 0.77 eV off, or 0.43 without Cr on BN, which was 2.2 eV too low. Three more were stopped unfinished.", "properties": {"electron barrier": {"bar": "missed, with an error in a change of substrate of 0.63 eV, against a bar of 0.40 and 1.31 for predicting no change", "least_change_taken_as_resolved": "0.65 eV"}, "hole barrier": {"bar": "missed, with an error in a change of substrate of 0.80 eV, against a bar of 0.40 and 1.71 for predicting no change", "least_change_taken_as_resolved": "0.8 eV"}}, "failed": {"a barrier's change between two metals on one substrate": "an error of 0.44 eV, against a bar of 0.40 and 0.38 for predicting no change", "work of separation": "an error in a change of 1.04 J/m², against a bar of 0.45 and 0.54 for predicting no change"}}, "known_limit": "Against measurements of liquid metals on crystals with a gap, this method's works of separation did worse than predicting no change. They are those of ideal, clean faces, and can be many times the measured ones, above all on diamond, SiC and nitrides.", "warnings": ["Nothing tests how far the two crystals would react in time, or whether this interface could be grown. Other faces, endings or oxygen contents can give very different values."], "substrate": {"formula": "BaZrO3", "space_group": "Pm-3m", "lattice_lengths_A": [4.195, 4.195, 4.195], "face": "(100)", "cells_in_the_ending": 1, "outer_planes_before_relaxing": "ZrO₂, BaO at 2.1 Å", "on_the_relaxed_bare_face": "each element's outermost atom lies at a depth of 0.0 Å for O, 0.0 Å for Zr and 1.9 Å for Ba", "hse06_gap_eV": 4.68, "r2scan_rvv10_gap_without_spin_orbit_coupling_eV": 3.74, "spin_orbit_coupling_included": true, "bare_ionisation_energy_eV": 6.45, "bare_electron_affinity_eV": 1.77}, "film": {"formula": "RuB2", "space_group": "Pmmn", "lattice_lengths_A": [2.861, 4.645, 4.038], "face": "(001)", "cells_in_the_ending": 1, "outer_planes_before_relaxing": "Ru, B₂ at 0.8 Å, B₂ at 2.0 Å, Ru at 2.8 Å", "on_the_relaxed_bare_face": "each element's outermost atom lies at a depth of 0.0 Å for Ru and 0.7 Å for B", "note": "The lattice lengths are the unstrained crystal's, and the bare levels the strained film's.", "bare_work_function_eV": 3.45}, "fit": "4 cells of RuB₂(001) on 3 of BaZrO₃(100), with [100] along [011], in 52.8 Å² and 147 atoms; the film is strained by +3.7% and −4.2% in the plane and +0.2% along its normal", "values": {"electron_barrier_eV": 1.61, "hole_barrier_eV": 3.07, "work_of_separation_J_per_m2": 2.18, "shortest_distance_across_A": 2.11, "interface_dipole_eV": 0.07}, "standard_errors": {}, "definitions": {"electron_barrier_eV": "The substrate's conduction edge less the Fermi level.", "hole_barrier_eV": "The Fermi level less the substrate's valence edge.", "work_of_separation_J_per_m2": "The energy to part the interface into two relaxed slabs, with the film still strained.", "shortest_distance_across_A": "The shortest distance between an atom of the substrate and one of the film.", "interface_dipole_eV": "How far joining raises the film's levels against the substrate's, from where a common vacuum level puts them."}, "search": ["the learned potential PET-MAD, with D3's dispersion, relaxed 32 placings of 2 pairs of endings, and has a work of separation of 2.38 J/m² for this one", "BaZrO₃ ends, before relaxing and in one cell of its face, in ZrO₂, BaO at 2.1 Å", "RuB₂ ends, before relaxing and in one cell of its face, in Ru, B₂ at 0.8 Å, B₂ at 2.0 Å, Ru at 2.8 Å"], "other_endings": ["in the same DFT with BaZrO₃ ending in BaO, ZrO₂ at 2.1 Å, which ranks 0.91 J/m² behind: electron barrier 1.40 eV, hole barrier 3.28 eV, dipole +1.88 eV and work of separation 1.27 J/m², with a bare ionisation energy of 4.85 eV for BaZrO₃ and Ru–O nearest across (its joined cell's furthest atom, of Ba, moved 0.36 Å)"], "bonding": "shortest distance across 2.11 Å (Ru–O, the film's atom first); contacts within 1.17 times their covalent radii and 0.7 Å of both atoms' shortest: Ru–O 7.6 per nm² at 2.11–2.12 Å, B–Zr 7.6 per nm² at 2.71–3.02 Å", "structure": {"cell_A": [[4.195, 4.195, 0.0], [-8.389, 4.195, 0.0], [0.0, 0.0, 44.8]], "symbols": "Ba O Zr O O Ba O Zr O O Ba O Zr O O Ba O Zr O O Ba O Zr O O Ba O Zr O O Ba O Zr O O Ba O Zr O O Ba O Zr O O Ba O Zr O O Ba O Zr O O Ba O Zr O O Ba O Zr O O Ba O Zr O O Ba O Zr O O Ru B B B B Ru Ru B B B B Ru Ru B B B B Ru Ru B B B B Ru Ru B B B B Ru Ru B B B B Ru Ru B B B B Ru Ru B B B B Ru Ru B B B B Ru Ru B B B B Ru Ru B B B B Ru Ru B B B B Ru", "substrate_atoms": 75, "positions_from_the_learned_potential_A": [[-4.19, 4.2, 6.74], [-2.11, 6.29, 6.59], [-2.1, 6.29, 8.63], [-4.2, 6.29, 8.65], [-2.1, 4.19, 8.65], [-4.19, 4.19, 10.8], [-2.1, 6.29, 10.78], [-2.1, 6.29, 12.87], [-4.19, 6.29, 12.87], [-2.1, 4.19, 12.87], [-4.19, 4.19, 14.97], [-2.1, 6.29, 14.97], [-2.1, 6.29, 17.06], [-4.19, 6.29, 17.06], [-2.1, 4.19, 17.06], [-4.19, 4.19, 19.16], [-2.1, 6.29, 19.16], [-2.1, 6.29, 21.26], [-4.18, 6.3, 21.22], [-2.09, 4.21, 21.22], [-4.2, 4.2, 23.45], [-2.09, 6.29, 23.47], [-2.1, 6.29, 25.69], [-4.22, 6.34, 25.48], [-2.05, 4.18, 25.48], [-8.38, 4.2, 6.74], [2.09, 2.09, 6.59], [-6.29, 6.29, 8.63], [-0.0, 2.09, 8.65], [-6.29, 4.19, 8.65], [-4.19, 8.39, 10.8], [-6.29, 6.29, 10.78], [2.1, 2.1, 12.87], [0.0, 2.1, 12.87], [-6.29, 4.19, 12.87], [0.0, 0.0, 14.97], [2.1, 2.1, 14.97], [2.1, 2.1, 17.06], [0.0, 2.1, 17.06], [-6.29, 4.19, 17.06], [0.0, 0.0, 19.16], [2.1, 2.1, 19.16], [-6.29, 6.29, 21.23], [0.0, 2.1, 21.3], [-6.3, 4.19, 21.22], [-4.1, 8.3, 23.31], [-6.13, 6.13, 23.31], [1.99, 2.21, 25.27], [-0.0, 2.1, 25.0], [-6.34, 4.22, 25.48], [0.01, 4.2, 6.74], [-2.11, 2.09, 6.59], [-2.1, 2.1, 8.63], [-0.0, 6.29, 8.65], [2.1, 4.19, 8.65], [0.0, 4.19, 10.8], [-2.1, 2.1, 10.78], [-2.1, 2.1, 12.87], [-0.0, 6.29, 12.87], [2.1, 4.19, 12.87], [0.0, 4.19, 14.97], [-2.1, 2.1, 14.97], [-2.1, 2.1, 17.06], [-0.0, 6.29, 17.06], [2.1, 4.19, 17.06], [0.0, 4.19, 19.16], [-2.1, 2.1, 19.16], [-2.11, 2.1, 21.23], [-0.01, 6.29, 21.22], [2.1, 4.2, 21.3], [-0.09, 4.29, 23.31], [-2.26, 2.27, 23.31], [-2.0, 2.0, 25.26], [0.02, 6.25, 25.49], [2.09, 4.2, 25.0], [-4.18, 4.18, 38.21], [-4.11, 6.21, 37.51], [-2.15, 4.25, 37.51], [-4.84, 4.83, 36.38], [-3.53, 3.53, 36.38], [-4.71, 6.8, 35.47], [-4.19, 4.18, 34.31], [-4.08, 6.16, 33.44], [-2.19, 4.3, 33.44], [-4.82, 4.82, 32.35], [-3.55, 3.54, 32.35], [-4.71, 6.8, 31.48], [-4.18, 4.18, 30.31], [-4.07, 6.17, 29.42], [-2.19, 4.3, 29.42], [-4.78, 4.77, 28.32], [-3.59, 3.58, 28.32], [-4.67, 6.76, 27.52], [-1.03, 1.03, 38.21], [-0.97, 3.06, 37.51], [0.99, 1.1, 37.51], [-1.69, 1.69, 36.38], [-0.38, 0.38, 36.38], [-1.56, 3.66, 35.47], [-1.04, 1.04, 34.31], [-0.93, 3.02, 33.44], [0.95, 1.15, 33.44], [-1.67, 1.68, 32.35], [-0.41, 0.4, 32.35], [-1.56, 3.66, 31.48], [-1.03, 1.03, 30.29], [-0.92, 3.0, 29.38], [0.95, 1.17, 29.38], [-1.62, 1.62, 28.23], [-0.42, 0.41, 28.27], [-1.6, 3.69, 27.52], [-2.08, 6.28, 38.21], [-6.21, 4.11, 37.51], [-4.25, 2.15, 37.51], [-2.74, 6.93, 36.38], [-1.43, 5.62, 36.38], [-6.8, 4.71, 35.47], [-2.09, 6.28, 34.31], [-6.17, 4.06, 33.44], [-4.29, 2.2, 33.44], [-2.72, 6.92, 32.35], [-1.46, 5.64, 32.35], [-6.81, 4.71, 31.48], [-2.09, 6.28, 30.31], [-6.17, 4.07, 29.42], [-4.3, 2.19, 29.42], [-2.67, 6.86, 28.28], [-1.5, 5.69, 28.28], [-6.76, 4.67, 27.52], [1.06, 3.13, 38.21], [1.13, 5.16, 37.51], [3.09, 3.2, 37.51], [0.41, 3.78, 36.38], [1.71, 2.48, 36.38], [0.54, 5.75, 35.47], [1.06, 3.13, 34.31], [1.17, 5.11, 33.44], [3.05, 3.25, 33.44], [0.43, 3.77, 32.35], [1.69, 2.49, 32.35], [0.53, 5.75, 31.48], [1.06, 3.13, 30.29], [1.19, 5.11, 29.38], [3.03, 3.25, 29.38], [0.44, 3.75, 28.28], [1.65, 2.54, 28.23], [0.5, 5.79, 27.52]], "relaxed_positions_A": [[-4.19, 4.2, 6.74], [-2.11, 6.29, 6.59], [-2.1, 6.29, 8.63], [-4.2, 6.29, 8.65], [-2.1, 4.19, 8.65], [-4.19, 4.19, 10.8], [-2.1, 6.29, 10.78], [-2.1, 6.29, 12.87], [-4.19, 6.29, 12.87], [-2.1, 4.19, 12.87], [-4.19, 4.19, 14.97], [-2.1, 6.29, 14.97], [-2.1, 6.29, 17.06], [-4.19, 6.29, 17.06], [-2.1, 4.19, 17.06], [-4.19, 4.19, 19.16], [-2.1, 6.29, 19.16], [-2.1, 6.29, 21.27], [-4.18, 6.3, 21.21], [-2.09, 4.2, 21.21], [-4.2, 4.19, 23.48], [-2.1, 6.29, 23.46], [-2.09, 6.29, 25.71], [-4.22, 6.35, 25.49], [-2.03, 4.17, 25.49], [-8.38, 4.2, 6.74], [2.09, 2.09, 6.59], [-6.29, 6.29, 8.63], [-0.0, 2.09, 8.65], [-6.29, 4.19, 8.65], [-4.19, 8.39, 10.8], [-6.29, 6.29, 10.78], [2.1, 2.1, 12.87], [0.0, 2.1, 12.87], [-6.29, 4.19, 12.87], [0.0, 0.0, 14.97], [2.1, 2.1, 14.97], [2.1, 2.1, 17.06], [0.0, 2.1, 17.06], [-6.29, 4.19, 17.06], [0.0, 0.0, 19.16], [2.1, 2.1, 19.16], [-6.28, 6.28, 21.24], [0.0, 2.1, 21.31], [-6.3, 4.18, 21.21], [-4.09, 8.29, 23.31], [-6.11, 6.11, 23.31], [1.99, 2.2, 25.27], [0.0, 2.1, 24.96], [-6.35, 4.22, 25.49], [0.01, 4.2, 6.74], [-2.11, 2.09, 6.59], [-2.1, 2.1, 8.63], [-0.0, 6.29, 8.65], [2.1, 4.19, 8.65], [0.0, 4.19, 10.8], [-2.1, 2.1, 10.78], [-2.1, 2.1, 12.87], [0.0, 6.29, 12.87], [2.1, 4.19, 12.87], [0.0, 4.19, 14.97], [-2.1, 2.1, 14.97], [-2.1, 2.1, 17.06], [0.0, 6.29, 17.06], [2.1, 4.19, 17.06], [0.0, 4.19, 19.16], [-2.1, 2.1, 19.16], [-2.1, 2.11, 21.24], [-0.01, 6.28, 21.21], [2.1, 4.19, 21.31], [-0.1, 4.29, 23.31], [-2.28, 2.28, 23.31], [-1.99, 1.99, 25.26], [0.03, 6.23, 25.5], [2.1, 4.19, 24.97], [-4.18, 4.18, 38.24], [-4.12, 6.21, 37.54], [-2.16, 4.25, 37.53], [-4.84, 4.84, 36.4], [-3.53, 3.53, 36.4], [-4.71, 6.81, 35.49], [-4.19, 4.18, 34.33], [-4.08, 6.17, 33.46], [-2.2, 4.3, 33.46], [-4.82, 4.83, 32.37], [-3.55, 3.55, 32.37], [-4.72, 6.81, 31.49], [-4.19, 4.19, 30.34], [-4.08, 6.16, 29.43], [-2.21, 4.3, 29.43], [-4.78, 4.78, 28.31], [-3.6, 3.59, 28.31], [-4.67, 6.77, 27.52], [-1.04, 1.04, 38.24], [-0.97, 3.06, 37.54], [0.99, 1.1, 37.53], [-1.69, 1.69, 36.4], [-0.39, 0.38, 36.4], [-1.56, 3.66, 35.49], [-1.04, 1.04, 34.33], [-0.93, 3.02, 33.46], [0.95, 1.15, 33.46], [-1.67, 1.68, 32.37], [-0.41, 0.4, 32.37], [-1.57, 3.66, 31.49], [-1.04, 1.04, 30.3], [-0.93, 3.02, 29.4], [0.95, 1.16, 29.4], [-1.63, 1.63, 28.24], [-0.41, 0.41, 28.29], [-1.61, 3.71, 27.52], [-2.09, 6.28, 38.24], [-6.21, 4.11, 37.54], [-4.25, 2.15, 37.53], [-2.74, 6.93, 36.4], [-1.44, 5.63, 36.4], [-6.81, 4.71, 35.49], [-2.09, 6.28, 34.33], [-6.18, 4.07, 33.46], [-4.29, 2.2, 33.46], [-2.72, 6.92, 32.37], [-1.46, 5.64, 32.37], [-6.81, 4.71, 31.49], [-2.09, 6.28, 30.33], [-6.16, 4.08, 29.43], [-4.29, 2.21, 29.43], [-2.67, 6.87, 28.29], [-1.51, 5.7, 28.29], [-6.76, 4.67, 27.52], [1.06, 3.13, 38.24], [1.13, 5.16, 37.54], [3.09, 3.2, 37.53], [0.41, 3.79, 36.4], [1.71, 2.48, 36.4], [0.54, 5.76, 35.49], [1.06, 3.14, 34.33], [1.16, 5.12, 33.46], [3.05, 3.25, 33.46], [0.42, 3.78, 32.37], [1.69, 2.5, 32.37], [0.54, 5.76, 31.49], [1.05, 3.14, 30.3], [1.18, 5.13, 29.4], [3.04, 3.25, 29.4], [0.42, 3.77, 28.29], [1.65, 2.54, 28.24], [0.49, 5.8, 27.52]], "largest_force_eV_per_A": 0.014}, "run_times": ["structure search with the learned potential PET-MAD and D3 (147 atoms): 377 s on 16 vCPUs (AMD EPYC).", "r²SCAN+rVV10 potentials and edges of a bulk crystal in our DFT code (5 atoms): 5 s on 16 vCPUs (AMD EPYC).", "HSE06 band edges of a bulk crystal in our DFT code (5 atoms): 5 s on 16 vCPUs (AMD EPYC).", "r²SCAN+rVV10 relaxation of a slab in our DFT code, 5 runs (72 to 147 atoms): 20 to 583 s each on 16 vCPUs (AMD EPYC).", "r²SCAN+rVV10 single point of a slab in our DFT code, 5 runs (72 to 147 atoms): 21 to 552 s each on 16 vCPUs (AMD EPYC, Intel Xeon)."]}